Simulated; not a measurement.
{"formula": "Y3CmS6", "space_group": "P2_1/m", "property": "effective masses", "method": {"name": "r²SCAN without spin–orbit coupling or phonons, as the bare bands' conductivity masses, averaged over each edge's carriers at 300 K", "program": "The DFT code and BoltzTraP2 26.3.1", "known_error": "We have no test on magnets or on f bands, whose masses depend strongly on the functional."}, "notes": ["A carrier's mass is the harmonic mean over directions.", "The distance to the next band is the least at one k-point, among the states within 0.1 eV of the edge.", "The moments are held in their order, which a real crystal may have lost at 300 K. Another order, even of nearly the same energy, can halve or double a heavy mass.", "In reality an actinide's 5f bands are much changed by spin–orbit coupling and by correlation, which are left out, so the figures for any edge that is made of them are only a rough guide.", "The remaining notes are on the crystal's structure and ground state.", "Nearly all the compounds of Cm from which the hull is built are copies of like elements' compounds, so a missing competing phase is likelier than usual.", "The gap in r²SCAN is typically 20 to 30% too narrow, by our tests.", "r²SCAN can choose the wrong magnetic order, or give one to a crystal that really has none."], "structure": {"cell": {"a": 11.057, "b": 3.974, "c": 11.326, "beta": 108.68}, "sites": [["Y", "2e", 0.0634, 0.25, 0.1679], ["Y", "2e", 0.3387, 0.25, 0.9148], ["Y", "2e", 0.8186, 0.25, 0.4972], ["Cm", "2e", 0.4533, 0.25, 0.3077], ["S", "2e", 0.0229, 0.25, 0.388], ["S", "2e", 0.1032, 0.25, 0.9388], ["S", "2e", 0.3866, 0.25, 0.5375], ["S", "2e", 0.5818, 0.25, 0.904], ["S", "2e", 0.6933, 0.25, 0.2491], ["S", "2e", 0.7597, 0.25, 0.7254]], "relaxed_in": "r²SCAN", "starting_structure": "a guess, made by putting other elements into another crystal's structure, with its cell estimated from like compounds, by learned potentials and a fit to DFT's volumes"}, "values": {"electron_mass_mₑ": 0.81, "electron_masses_by_direction_mₑ": {"along b": 0.44, "at 9° from the normal to the ab plane": 1.1, "at 9° from a": 2.0}, "electron_density_of_states_mass_mₑ": 0.94, "effective_density_of_conduction_states_at_300_K_per_cm3": 2.3e+19, "conduction_bottom_at": "Γ", "distance_to_the_next_conduction_band_of_its_spin_eV": 0.49, "hole_mass_mₑ": 0.76, "hole_masses_by_direction_mₑ": {"at 2° from [10−1]": 0.36, "along b": 1.6, "at 3° from [101]": 2.1}, "hole_density_of_states_mass_mₑ": 1.0, "effective_density_of_valence_states_at_300_K_per_cm3": 2.6e+19, "valence_top_at": "Γ", "distance_to_the_next_valence_band_of_its_spin_eV": 0.35}, "ground_state": {"method": "r²SCAN", "program": "dft", "energy_above_hull_meV_per_atom": 0, "magnetic_order": "antiferromagnetic"}, "run_times": {"this_property": ["r²SCAN single point with band energies, 6 runs (20 atoms, 90 k-points, spin-polarised): from 72 s (bands at 132 k-points) to 8.2 min (bands at 320 k-points) on 16 vCPUs, summing to 28 min.", "BoltzTraP2, band interpolation and Boltzmann transport (20 atoms, 10 bands, 572 irreducible k-points): 15 s on 4 vCPUs (AMD EPYC).", "Together these used 7.5 vCPU-hours."]}}